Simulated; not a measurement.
{"formula": "Ba4TiIr3O12", "space_group": "R-3m", "property": "Bader charges", "method": {"name": "r²SCAN, with Bader's analysis of the density", "program": "our DFT code", "known_error": "In our tests on over 100 crystals, our DFT code's and VASP's mean charges of an element differed by 0.01 e in the median, and by about 0.3 e at most, in perchlorates, where our DFT code's match a calculation with all the electrons."}, "notes": ["Sites are numbered by element in the order of the structure's list, and are given only where an element's atoms differ by 0.05 e or more.", "A Bader charge is not an oxidation state: in a salt it's usually smaller, and in an alloy it also counts how the atoms share the space.", "Our own script averages the atoms' charges, and gives any maximum of the density on a bond between two like atoms of a non-metal or metalloid to those atoms.", "Electrons between the atoms, as in an electride, count as an atom's unless the density has a maximum there.", "The values leave out spin–orbit coupling.", "The remaining notes are on the crystal's structure and ground state.", "Without a U, r²SCAN can turn an insulating oxide or halide with moments into a metal.", "r²SCAN can give a metal moments that are too large, or that the real one lacks, and can choose the wrong order."], "values": {"mean_charges_e": {"Ba": 1.62, "Ti": 2.3, "Ir": 1.65, "O": -1.14}, "charges_of_unlike_sites_e": {"Ir1": 1.61, "Ir2": 1.66, "O1": -1.08, "O2": -1.21}, "mean_basin_volumes_Å3": {"Ba": 21.5, "Ti": 7.0, "Ir": 11.6, "O": 11.9}}, "structure": {"cell": {"a": 5.739, "c": 28.5}, "sites": [["Ba", "6c", 0, 0, 0.1261], ["Ba", "6c", 0, 0, 0.2888], ["Ti", "3a", 0, 0, 0], ["Ir", "3b", 0, 0, 0.5], ["Ir", "6c", 0, 0, 0.4113], ["O", "18h", 0.1593, 0.8407, 0.456], ["O", "18h", 0.1641, 0.8359, 0.0392]], "relaxed_in": "r²SCAN", "starting_structure": "a guess, made by putting other elements into another crystal's structure, and relaxing or resizing it with learned potentials"}, "ground_state": {"method": "r²SCAN", "program": "our DFT code", "energy_above_hull_meV_per_atom": 0, "magnetic_order": "ferromagnetic", "kind_of_order_is_decided_in_this_method": false}, "notes_on_the_results": {"notes": ["The remaining notes are on the crystal's structure and ground state.", "The ground state's Fermi level lies about 0.8 eV below a gap of about 1.5 eV, with 3 holes between them for every 20 atoms.", "Spin–orbit coupling takes the ground state's density of states at the Fermi level from 0.33 to 0.40 per eV per atom."]}, "run_times": {"this_property": ["Our DFT code, r²SCAN single point with Bader charges (20 atoms, 392 k-points, spin-polarised): 45 s on 16 vCPUs (AMD EPYC)."]}}